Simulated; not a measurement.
{"material": "Fm-3m Ba₂MgWO₆(110) on F-43m SiGe(110)", "family": "junctions of semiconductors and insulators", "design": {"substrate": "SiGe", "film": "Ba2MgWO6", "fit": 1}, "method": "One abrupt interface between two stoichiometric slabs in vacuum, at 0 K, with the film strained to the substrate. Indices are on the axes of each space group's standard setting. Each crystal was relaxed beforehand in r²SCAN+rVV10 in VASP. The learned potential PET-MAD ranked its faces and endings, and with D3 chose the arrangement, and but for magnetic metals and some other magnets set the film's thinning and inner displacements and each slab's far face, which DFT holds as they are. r²SCAN+rVV10 in our DFT code (PAW, 480 eV, dipole correction) relaxed up to 6 Å on each side of the interface, and the same atoms of each slab alone, for up to three pairs of endings. The values are those of the pair with the highest work of separation less the cost of its two cuts, which is the potential's less what the bare slabs gain in DFT. Band edges are those of the unstrained bulk crystals in HSE06, plus any spin–orbit shift from r²SCAN in VASP, lined up by the atoms' potentials in each slab's middle, and followed to the interface along any field there.", "check_against_measurements": {"summary": "The valence offsets were compared with published measurements on 103 pairs, whatever face was measured, and the conduction offsets on 40, many of them derived from measured gaps. They were 0.91 and 0.93 eV off (root mean square). Half of the valence offsets were within 0.38 eV, but 19 missed by over 1 eV, and the worst by 3.9 eV. Sorted afterwards, those with a face that is said to be made neutral by a partly filled plane, or with a warning of a field, did no better than predicting no change, and those with a gap of over 6 eV were about 1.2 eV off. The work and the dipole are unchecked. About a fifth of the library was added after this comparison: most of its magnets, ordered alloys and semimetals, every crystal of over 24 atoms, and those with Pr, Nd or a noble gas.", "properties": {"valence offset": {"bar": "missed, with a mean error in a change of 0.92 eV, against a bar of 0.35 and 1.76 for predicting no change", "least_change_taken_as_resolved": "0.95 eV"}, "conduction offset": {"bar": "missed, with a mean error in a change of 0.70 eV, against a bar of 0.35 and 1.42 for predicting no change", "least_change_taken_as_resolved": "0.95 eV"}}}, "known_limit": "Our DFT code often warns that a k-mesh, which is shifted off Γ, lacks the crystal's symmetry. For 107 bulk crystals with that warning, the HSE06 gaps were within 0.1 eV of VASP's. Its effect on the slabs is untested.", "warnings": ["Nothing tests how far the two crystals would react in time, or whether this interface could be grown. Other faces, endings or oxygen contents can give very different values."], "caution": "Some of these results are doubtful; see the notes after them.", "substrate": {"formula": "SiGe", "space_group": "F-43m", "lattice_lengths_A": [5.53, 5.53, 5.53], "face": "(110)", "cells_in_the_ending": 1, "outer_planes_before_relaxing": "SiGe, SiGe at 2.0 Å", "on_the_relaxed_bare_face": "each element's outermost atom lies at a depth of 0.0 Å for Ge and 0.8 Å for Si", "hse06_gap_eV": 1.01, "r2scan_rvv10_gap_without_spin_orbit_coupling_eV": 0.72, "spin_orbit_coupling_included": true, "bare_ionisation_energy_eV": 5.16, "bare_electron_affinity_eV": 4.15}, "film": {"formula": "Ba2MgWO6", "space_group": "Fm-3m", "lattice_lengths_A": [8.076, 8.076, 8.076], "face": "(110)", "cells_in_the_ending": 1, "outer_planes_before_relaxing": "O₂, Ba₂MgWO₂ at 1.4 Å, O₄ at 2.8 Å (the cut goes through a plane of O₄, and leaves it partly filled, with O₂)", "on_the_relaxed_bare_face": "each element's outermost atom lies at a depth of 0.0 Å for O, 1.1 Å for W, 1.3 Å for Ba and 1.6 Å for Mg", "note": "The lattice lengths are the unstrained crystal's, and the bare levels the strained film's.", "hse06_gap_eV": 4.29, "r2scan_rvv10_gap_without_spin_orbit_coupling_eV": 3.31, "spin_orbit_coupling_included": true, "bare_ionisation_energy_eV": 7.09, "bare_electron_affinity_eV": 2.8}, "fit": "1 cell of Ba₂MgWO₆(110) on 2 of SiGe(110), with [1-10] along [001], in 43.3 Å² and 122 atoms; the film is strained by −3.1% and −3.1% in the plane and +2.1% along its normal", "values": {"valence_offset_eV": -3.91, "conduction_offset_eV": -0.63, "work_of_separation_J_per_m2": 1.38, "shortest_distance_across_A": 1.73, "interface_dipole_eV": -1.98, "alignment": "staggered (type II), with the lower conduction edge in Ba₂MgWO₆ and the higher valence edge in SiGe"}, "standard_errors": {}, "definitions": {"valence_offset_eV": "The film's valence edge less the substrate's.", "conduction_offset_eV": "The film's conduction edge less the substrate's.", "work_of_separation_J_per_m2": "The energy to part the interface into two relaxed slabs, with the film still strained.", "shortest_distance_across_A": "The shortest distance between an atom of the substrate and one of the film.", "interface_dipole_eV": "How far joining raises the film's levels against the substrate's, from where a common vacuum level puts them."}, "search": ["the learned potential PET-MAD, with D3's dispersion, relaxed 32 placings, and has a work of separation of 1.44 J/m² for this one", "SiGe ends, before relaxing and in one cell of its face, in SiGe, SiGe at 2.0 Å", "Ba₂MgWO₆ ends, before relaxing and in one cell of its face, in O₂, Ba₂MgWO₂ at 1.4 Å, O₄ at 2.8 Å (the cut goes through a plane of O₄, and leaves it partly filled, with O₂)", "the far face of SiGe, away from the interface, is capped with hydrogen, which the count of atoms includes"], "other_endings": [], "bonding": "shortest distance across 1.73 Å (O–Si, the film's atom first); contacts within 1.17 times their covalent radii and 0.7 Å of both atoms' shortest: O–Si 2.3 per nm² at 1.73 Å, O–Ge 2.3 per nm² at 2.02 Å, Mg–Si 2.3 per nm² at 2.95 Å, Mg–Ge 2.3 per nm² at 3.05 Å, Ba–Ge 2.3 per nm² at 3.35 Å, Ba–Si 2.3 per nm² at 3.40 Å", "structure": {"cell_A": [[0.0, 5.53, 0.0], [-7.821, 0.0, 0.0], [0.0, 0.0, 57.6]], "symbols": "Ge Si Ge Si Ge Si Ge Si Ge Si Ge Si Ge Si Ge Si Ge Si Ge Si Ge Si Ge Si H H Ge Si Ge Si Ge Si Ge Si Ge Si Ge Si Ge Si Ge Si Ge Si Ge Si Ge Si Ge Si H H O O Ba Ba Mg W O O O O O O Ba Ba Mg W O O O O O O Ba Ba Mg W O O O O O O Ba Ba Mg W O O O O O O Ba Ba Mg W O O O O O O Ba Ba Mg W O O O O O O Ba Ba Mg W O O O O", "substrate_atoms": 52, "positions_from_the_learned_potential_A": [[-1.95, 2.75, 7.89], [-7.81, 1.4, 7.88], [-3.9, 0.0, 9.81], [-1.95, 4.15, 9.81], [-1.95, 2.77, 11.77], [-3.91, 1.38, 11.76], [-3.91, 0.0, 13.72], [-1.96, 4.15, 13.72], [-1.96, 2.77, 15.67], [-3.91, 1.38, 15.67], [-3.91, 5.53, 17.63], [-1.96, 4.15, 17.63], [-1.96, 2.77, 19.59], [-3.91, 1.38, 19.59], [-3.91, 0.0, 21.54], [-1.96, 4.15, 21.54], [-1.96, 2.77, 23.5], [-3.91, 1.38, 23.5], [-3.91, 0.0, 25.47], [-1.95, 4.15, 25.45], [-1.91, 2.82, 27.43], [-3.88, 1.47, 27.37], [-3.87, 5.42, 29.13], [-1.85, 4.05, 29.51], [-1.95, 3.64, 6.64], [-7.81, 0.52, 6.67], [-5.86, 2.75, 7.89], [-3.9, 1.4, 7.88], [-7.81, 0.0, 9.81], [-5.86, 4.15, 9.81], [-5.86, 2.77, 11.77], [-7.82, 1.38, 11.76], [0.0, 0.0, 13.72], [-5.87, 4.15, 13.72], [-5.87, 2.77, 15.67], [0.0, 1.38, 15.67], [0.0, 5.53, 17.63], [-5.87, 4.15, 17.63], [-5.87, 2.77, 19.59], [0.0, 1.38, 19.59], [0.0, 0.0, 21.54], [-5.87, 4.15, 21.54], [-5.87, 2.77, 23.5], [0.0, 1.38, 23.5], [-0.0, 5.53, 25.44], [-5.88, 4.14, 25.48], [-5.93, 2.69, 27.4], [-0.05, 1.31, 27.44], [-0.05, 0.1, 29.5], [-5.88, 4.19, 29.25], [-5.86, 3.64, 6.64], [-3.9, 0.52, 6.67], [-4.96, 3.4, 50.96], [-4.96, 0.68, 50.96], [-6.8, 2.04, 49.64], [-3.12, 2.04, 49.64], [-1.05, 4.81, 49.35], [-4.96, 4.81, 49.85], [-2.98, 4.8, 49.73], [-6.95, 4.81, 49.73], [-4.96, 0.61, 48.28], [-4.97, 3.47, 48.28], [-1.06, 0.74, 48.12], [-1.05, 3.34, 48.12], [-3.1, 4.81, 46.76], [-6.83, 4.81, 46.77], [-4.96, 2.04, 46.77], [-1.05, 2.05, 46.69], [-6.98, 2.04, 46.72], [-2.95, 2.05, 46.72], [-1.05, 3.38, 45.35], [-1.06, 0.71, 45.34], [-4.97, 3.47, 45.2], [-4.96, 0.61, 45.2], [-6.94, 2.04, 43.81], [-2.99, 2.05, 43.81], [-1.05, 4.81, 43.81], [-4.96, 4.81, 43.81], [-3.06, 4.82, 43.81], [-6.86, 4.8, 43.81], [-4.96, 0.62, 42.43], [-4.97, 3.47, 42.43], [-1.06, 0.71, 42.28], [-1.04, 3.38, 42.28], [-3.03, 4.81, 40.9], [-6.9, 4.81, 40.9], [-4.96, 2.04, 40.9], [-1.05, 2.04, 40.9], [-6.98, 2.05, 40.9], [-2.95, 2.03, 40.9], [-1.05, 3.38, 39.52], [-1.06, 0.71, 39.52], [-4.97, 3.47, 39.37], [-4.96, 0.61, 39.37], [-6.94, 2.04, 37.99], [-2.99, 2.05, 37.99], [-1.05, 4.81, 37.98], [-4.96, 4.81, 37.98], [-3.06, 4.82, 37.98], [-6.86, 4.8, 37.98], [-4.96, 0.62, 36.6], [-4.97, 3.47, 36.6], [-1.05, 0.69, 36.4], [-1.05, 3.39, 36.4], [-3.02, 4.81, 35.12], [-6.91, 4.81, 35.12], [-4.96, 2.05, 35.11], [-1.06, 2.05, 35.04], [-6.97, 2.03, 35.03], [-2.96, 2.06, 35.04], [-1.02, 3.36, 33.63], [-1.09, 0.73, 33.62], [-4.97, 3.4, 33.49], [-4.95, 0.66, 33.55], [-6.92, 2.05, 32.11], [-3.0, 2.06, 32.08], [-1.05, 4.81, 32.27], [-4.96, 4.84, 32.25], [-3.06, 4.73, 32.29], [-6.86, 4.89, 32.29], [-4.69, 0.57, 30.8], [-5.28, 3.54, 30.72]], "relaxed_positions_A": [[-1.95, 2.75, 7.89], [-7.81, 1.4, 7.88], [-3.9, 0.0, 9.81], [-1.95, 4.15, 9.81], [-1.95, 2.77, 11.77], [-3.91, 1.38, 11.76], [-3.91, 0.0, 13.72], [-1.96, 4.15, 13.72], [-1.96, 2.77, 15.67], [-3.91, 1.38, 15.67], [-3.91, 5.53, 17.63], [-1.96, 4.15, 17.63], [-1.96, 2.77, 19.59], [-3.91, 1.38, 19.59], [-3.91, 0.0, 21.54], [-1.96, 4.15, 21.54], [-1.96, 2.77, 23.5], [-3.91, 1.38, 23.5], [-3.9, -0.01, 25.46], [-1.94, 4.15, 25.45], [-1.9, 2.83, 27.43], [-3.87, 1.49, 27.36], [-3.86, 5.41, 29.09], [-1.84, 4.04, 29.52], [-1.95, 3.64, 6.64], [-7.81, 0.52, 6.67], [-5.86, 2.75, 7.89], [-3.9, 1.4, 7.88], [-7.81, 0.0, 9.81], [-5.86, 4.15, 9.81], [-5.86, 2.77, 11.77], [-7.82, 1.38, 11.76], [0.0, 0.0, 13.72], [-5.87, 4.15, 13.72], [-5.87, 2.77, 15.67], [0.0, 1.38, 15.67], [0.0, 5.53, 17.63], [-5.87, 4.15, 17.63], [-5.87, 2.77, 19.59], [0.0, 1.38, 19.59], [0.0, 0.0, 21.54], [-5.87, 4.15, 21.54], [-5.87, 2.77, 23.5], [0.0, 1.38, 23.5], [-0.01, 5.53, 25.44], [-5.88, 4.14, 25.47], [-5.93, 2.69, 27.39], [-0.04, 1.3, 27.43], [-0.04, 0.1, 29.5], [-5.87, 4.19, 29.23], [-5.86, 3.64, 6.64], [-3.9, 0.52, 6.67], [-4.97, 3.4, 50.96], [-4.97, 0.67, 50.96], [-6.8, 2.04, 49.64], [-3.13, 2.04, 49.64], [-1.05, 4.81, 49.34], [-4.97, 4.81, 49.85], [-2.98, 4.8, 49.72], [-6.95, 4.81, 49.73], [-4.97, 0.61, 48.28], [-4.97, 3.47, 48.28], [-1.06, 0.74, 48.12], [-1.05, 3.34, 48.12], [-3.1, 4.81, 46.76], [-6.83, 4.81, 46.76], [-4.97, 2.04, 46.77], [-1.06, 2.04, 46.69], [-6.98, 2.04, 46.72], [-2.95, 2.05, 46.72], [-1.05, 3.38, 45.34], [-1.06, 0.71, 45.34], [-4.98, 3.47, 45.19], [-4.96, 0.61, 45.19], [-6.94, 2.04, 43.81], [-3.0, 2.04, 43.81], [-1.06, 4.81, 43.81], [-4.97, 4.81, 43.81], [-3.07, 4.82, 43.81], [-6.87, 4.8, 43.81], [-4.96, 0.62, 42.43], [-4.97, 3.47, 42.43], [-1.07, 0.71, 42.28], [-1.05, 3.38, 42.28], [-3.03, 4.81, 40.9], [-6.91, 4.81, 40.9], [-4.97, 2.04, 40.9], [-1.06, 2.04, 40.9], [-6.98, 2.05, 40.89], [-2.96, 2.03, 40.9], [-1.05, 3.38, 39.52], [-1.06, 0.71, 39.51], [-4.98, 3.47, 39.36], [-4.96, 0.61, 39.37], [-6.94, 2.04, 37.98], [-3.0, 2.04, 37.98], [-1.06, 4.81, 37.98], [-4.97, 4.81, 37.98], [-3.07, 4.82, 37.98], [-6.87, 4.8, 37.98], [-4.96, 0.62, 36.6], [-4.97, 3.47, 36.6], [-1.05, 0.69, 36.43], [-1.06, 3.39, 36.43], [-3.03, 4.81, 35.08], [-6.9, 4.8, 35.08], [-4.97, 2.05, 35.06], [-1.06, 2.04, 35.06], [-6.98, 2.03, 35.07], [-2.96, 2.05, 35.08], [-1.03, 3.37, 33.67], [-1.09, 0.73, 33.65], [-4.95, 3.4, 33.49], [-4.98, 0.65, 33.55], [-6.94, 2.06, 32.07], [-2.99, 2.06, 32.03], [-1.06, 4.8, 32.26], [-4.97, 4.84, 32.23], [-3.06, 4.75, 32.31], [-6.87, 4.87, 32.33], [-4.7, 0.56, 30.8], [-5.28, 3.55, 30.72]], "largest_force_eV_per_A": 0.015}, "notes_on_the_results": {"warnings": ["Alone, the slab of SiGe has states deep in its gap, as a face that isn't fully reconstructed does. Its bare levels, the dipole and the work may therefore be far from a real surface's, and so may the line-up where the crystals hardly bond.", "In the slab of Ba₂MgWO₆, the elements' potentials have shifted from the bulk's by amounts that differ by 0.30 eV, and their mean places its edges.", "Ba₂MgWO₆'s bare levels, and so the dipole, are those of its partly filled plane, and may be far from a real surface's. So may the line-up, where the crystals hardly bond."]}, "run_times": ["structure search with the learned potential PET-MAD and D3 (122 atoms): 277 s on 16 vCPUs (AMD EPYC).", "r²SCAN+rVV10 potentials and edges of a bulk crystal in our DFT code, 2 runs (2 to 10 atoms): 3 to 14 s each on 16 vCPUs (AMD EPYC).", "HSE06 band edges of a bulk crystal in our DFT code, 2 runs (2 to 10 atoms): 4 to 14 s each on 16 vCPUs (AMD EPYC).", "r²SCAN+rVV10 relaxation of a slab in our DFT code, 3 runs (52 to 122 atoms): 48 to 250 s each on 16 vCPUs (AMD EPYC).", "r²SCAN+rVV10 single point of a slab in our DFT code, 3 runs (52 to 122 atoms): 27 to 204 s each on 16 vCPUs (AMD EPYC, Intel Xeon)."]}